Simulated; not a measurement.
{"series": "Wet etching by H₂O₂ with F⁻, as an oxidant, with 3 further water molecules: A bond on an edge of a ten-atom cage cut from silicon and capped with H, as on a (100) face", "what_changes": "the centre's groups", "about": "These values are gathered from the members' own records, and the series may have further members that aren't given here. A pair of members is compared in the methods that have both. The methods disagree on it if two put it in opposite orders, each by more than any stated margin, and it's otherwise too close to tell if one is within that margin. Signs are counted likewise. A percentage is null where the mean size is within the margin. Agreement between methods doesn't show that they're right.", "quantities": [{"quantity": "the free-energy barrier at 25 °C, in kJ/mol, as the largest rise from the separate reactants, their complex or an intermediate", "methods_and_checks": ["Each cluster is a free molecule, whose name gives the bond that breaks after a dash, or as atoms 1 and 2 of its SMILES, and one step's rate isn't a film's etch rate. The functionals' values are def2-TZVPD single points by PySCF 2.15.1, in SMD water unless another continuum is named, on B3LYP-D4's structures, which a learned potential proposed, and with B3LYP-D4's vibrations. Any CCSD(T) is Psi4 1.11's DLPNO, with MP2's correction to the basis limit and ωB97M-V's solvation. The separate reactants are the cluster alone, and the etchant with its waters, each at 1 mol/L but for water, which is pure. Every method's barrier is along the path whose top is the lowest found by ωB97M-V, though it may start from a minimum beside that path, and every method's highest free energy is on that same path, which needn't be the lowest by the other methods. These calculations missed their check against measurements. ωB97M-V's barriers are 13 kJ/mol (17%) off on average for molecules in water, and order 49 of 53 clearly different pairs rightly, but its differences are about as far off as the measured ones are large. Against films' etch rates it's 27 kJ/mol (30%) off for Si, Ge and their compounds, and 44 (54%) too low for metals' oxides. It orders only 24 of 35 clear pairs of films rightly, and wrongly makes nitride faster than silica in dilute HF, and Ge slower than Si in H₂O₂.", "In our oxidations by peroxides, ωB97M-V is on average 14 kJ/mol (about 12% of the barrier) above CCSD(T) at 100 highest saddles whose O–O is over 1.7 Å, by up to 49, but on average level with it at 292 shorter ones. So a barrier with a long O–O is probably too high, and its choice between two mechanisms with unlike O–O lengths is unreliable.", "The products' complex is the lowest oxidised form that was found, which may lie further steps beyond the last saddle.", "The etchant's parts start together, and the cost of bringing them together from a dilute bath is left out."], "members": [{"member": "SiH₂–Si on an edge of a ten-atom cage cut from silicon and capped with H, as on a (100) face", "note": "Oxidation in several steps. Its zero leaves out the coming together of F⁻ and H₂O₂ from a dilute bath, whose free energy is −6 kJ/mol by ωB97M-V at 1 mol/L, from three waters round each.", "ωB97M-V": 114.7, "PBE0-D3(BJ)": 107.0, "r²SCAN-D4": 75.1, "LC-ωPBE-D3(BJ)": 143.9, "ωB97M-V in C-PCM": 103.7}, {"member": "SiH(OH)–Si on an edge of a ten-atom cage cut from silicon and capped with H, as on a (100) face", "note": "Oxidation in several steps. Its zero leaves out the coming together of F⁻ and H₂O₂ from a dilute bath, whose free energy is −6 kJ/mol by ωB97M-V at 1 mol/L, from three waters round each.", "ωB97M-V": 75.8, "LC-ωPBE-D3(BJ)": 98.9}, {"member": "SiHF–Si on an edge of a ten-atom cage cut from silicon and capped with H, as on a (100) face", "note": "Oxidation in several steps. Its zero leaves out the coming together of F⁻ and H₂O₂ from a dilute bath, whose free energy is −6 kJ/mol by ωB97M-V at 1 mol/L, from three waters round each.", "ωB97M-V": 81.0, "PBE0-D3(BJ)": 72.8, "r²SCAN-D4": 48.8, "LC-ωPBE-D3(BJ)": 109.7, "ωB97M-V in C-PCM": 69.0}, {"member": "Si(OH)₂–Si on an edge of a ten-atom cage cut from silicon and capped with H, as on a (100) face", "note": "Oxidation in several steps. Its zero leaves out the coming together of F⁻ and H₂O₂ from a dilute bath, whose free energy is −6 kJ/mol by ωB97M-V at 1 mol/L, from three waters round each.", "ωB97M-V": 75.3, "PBE0-D3(BJ)": 69.5, "r²SCAN-D4": 44.6, "ωB97M-V in C-PCM": 67.5}, {"member": "Si(OH)F–Si on an edge of a ten-atom cage cut from silicon and capped with H, as on a (100) face", "note": "Oxidation in several steps. Its zero leaves out the coming together of F⁻ and H₂O₂ from a dilute bath, whose free energy is −6 kJ/mol by ωB97M-V at 1 mol/L, from three waters round each.", "ωB97M-V": 56.4, "PBE0-D3(BJ)": 51.9, "r²SCAN-D4": 35.4, "LC-ωPBE-D3(BJ)": 82.5, "ωB97M-V in C-PCM": 44.2}]}, {"quantity": "the path's highest free energy above the separate reactants at 25 °C, in kJ/mol", "methods_and_checks": ["Each cluster is a free molecule, whose name gives the bond that breaks after a dash, or as atoms 1 and 2 of its SMILES, and one step's rate isn't a film's etch rate. The functionals' values are def2-TZVPD single points by PySCF 2.15.1, in SMD water unless another continuum is named, on B3LYP-D4's structures, which a learned potential proposed, and with B3LYP-D4's vibrations. Any CCSD(T) is Psi4 1.11's DLPNO, with MP2's correction to the basis limit and ωB97M-V's solvation. The separate reactants are the cluster alone, and the etchant with its waters, each at 1 mol/L but for water, which is pure. Every method's barrier is along the path whose top is the lowest found by ωB97M-V, though it may start from a minimum beside that path, and every method's highest free energy is on that same path, which needn't be the lowest by the other methods. These calculations missed their check against measurements. ωB97M-V's barriers are 13 kJ/mol (17%) off on average for molecules in water, and order 49 of 53 clearly different pairs rightly, but its differences are about as far off as the measured ones are large. Against films' etch rates it's 27 kJ/mol (30%) off for Si, Ge and their compounds, and 44 (54%) too low for metals' oxides. It orders only 24 of 35 clear pairs of films rightly, and wrongly makes nitride faster than silica in dilute HF, and Ge slower than Si in H₂O₂.", "In our oxidations by peroxides, ωB97M-V is on average 14 kJ/mol (about 12% of the barrier) above CCSD(T) at 100 highest saddles whose O–O is over 1.7 Å, by up to 49, but on average level with it at 292 shorter ones. So a barrier with a long O–O is probably too high, and its choice between two mechanisms with unlike O–O lengths is unreliable.", "The products' complex is the lowest oxidised form that was found, which may lie further steps beyond the last saddle.", "The etchant's parts start together, and the cost of bringing them together from a dilute bath is left out."], "members": [{"member": "SiH₂–Si on an edge of a ten-atom cage cut from silicon and capped with H, as on a (100) face", "ωB97M-V": 114.7, "PBE0-D3(BJ)": 107.0, "r²SCAN-D4": 75.1, "LC-ωPBE-D3(BJ)": 143.9, "ωB97M-V in C-PCM": 103.7}, {"member": "SiH(OH)–Si on an edge of a ten-atom cage cut from silicon and capped with H, as on a (100) face", "ωB97M-V": 75.8, "LC-ωPBE-D3(BJ)": 98.9}, {"member": "SiHF–Si on an edge of a ten-atom cage cut from silicon and capped with H, as on a (100) face", "ωB97M-V": 81.0, "PBE0-D3(BJ)": 72.8, "r²SCAN-D4": 48.8, "LC-ωPBE-D3(BJ)": 109.7, "ωB97M-V in C-PCM": 69.0}, {"member": "Si(OH)₂–Si on an edge of a ten-atom cage cut from silicon and capped with H, as on a (100) face", "ωB97M-V": 75.3, "PBE0-D3(BJ)": 69.5, "r²SCAN-D4": 44.6, "ωB97M-V in C-PCM": 67.5}, {"member": "Si(OH)F–Si on an edge of a ten-atom cage cut from silicon and capped with H, as on a (100) face", "ωB97M-V": 56.4, "PBE0-D3(BJ)": 51.9, "r²SCAN-D4": 35.4, "LC-ωPBE-D3(BJ)": 82.5, "ωB97M-V in C-PCM": 44.2}]}]}